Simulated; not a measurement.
{"property": "local vibrational modes of a defect", "host": "wurtzite GaN", "formula": "GaN", "defect": "a vacancy of N paired with an interstitial H", "symbol": "v_N–H_i", "charge": "+2", "space_group_of_the_host": "P6_3mc", "series": ["Local modes of an interstitial H paired with another defect, in wurtzite GaN", "Local modes of v_N–H_i in wurtzite GaN, by charge", "Local modes of v_N–H_i(+2) across hosts"], "method": "Every value is calculated by DFT, and not measured, in the plane-wave PAW program VASP 6.6.1, and is in the meta-GGA r²SCAN unless it's under another method's name. The cell has 156 sites, on the lattice of r²SCAN in our DFT code, with one mean-value k-point, a cutoff of 500 eV and the PAW files Ga_d_GW, H_GW and N_GW_new. Its charge has a uniform background, and its forces no correction for that. Each run began with a rough one in PBEsol, from neutral atoms, whose mismatch in charge can set off a BRMIX warning there. The form and spin that it starts from were the lowest at this charge in HSE06, in a search of many sites, shapes and spins in our DFT code, on an earlier build, in which this charge is stable for some Fermi levels. That leaves out states whose carrier spreads into the host's bands. Such a search misses a lower form in about 4% of cases. r²SCAN relaxed that start, and moved the light atom (H#1) by ±0.02 Å along three axes. The other force constants began as the perfect supercell's in r²SCAN, with guessed springs for new bonds. Those that a local mode needs were then calculated, by further moves along it, until at least 95% of it lay along calculated moves. That analysis is by our own code. To compare methods, r²SCAN, the screened hybrid HSE06 and the GGAs PBEsol and RPBE were each set to relax the defect in a cell of 72 sites with one k-point, and to move it there along the highest of those modes, up to three (only the highest of a degenerate set), allowing for a small change in their shape. All keep that one lattice. Each method's own would change its values. There is no dispersion term, spin–orbit coupling, temperature or zero-point expansion of the lattice.", "lab_check": "For modes of H, r²SCAN passed a check against 43 measured lines, mostly stretches, in Si, Ge, III–V and II–VI compounds and oxides. Taking the anharmonic fundamental where one is given, it was 3.3% off on average and 12% at worst, and its changes between defects in one host were 15% off, with the right sign in all 61 that were over 3%. Ten of those stretches have only a harmonic value, which was 5% too high on average. With the same anharmonic shifts, HSE06 was about 4% off (mostly too high), PBEsol 6% (mostly too low) and RPBE 3%. Over both H and heavier atoms, 45 isotope shifts were 4.6% off. Most of the measured lines were read in abstracts, reviews and tables, and no mode in a gap of the host's bands was among them.", "known_error": "Most defects' modes in such crystals differ by under 3% between this cell and a smaller one. But among those for which the smaller was given up, as here, they differed by up to 15%, and no cell larger than this one was tried. Harder PAW files at 950 eV changed 115 defects' modes by 0.5% on average and 7% at most. Moving every atom changed three defects' by at most 0.2%. A mode near a band's edge can count as local in one cell and not in another, and one can be missed if it's weakly localised, above all in a gap, or if it lies mostly on a displaced neighbour. Under 1,000 cm⁻¹ HSE06's values, which come from its forces, are now and then rough. ", "definitions": "A local mode here lies outside the perfect crystal's phonon bands (over 1% above their top, or in a gap and 2.5% clear of them), and has at least 30% of its kinetic energy on the light atoms and their neighbours. The defect's other atoms may have modes of their own, which are given apart, and only where they were calculated and lie over 2% above the bands. The point group is that of the atoms within about 3 Å of the defect, to 0.05 Å. Modes that it makes degenerate are given as one, at their mean, since the cell's shape and its k-points can split them, and can lower the point group too. Wavenumbers are harmonic unless they're called anharmonic, and are for each element's commonest isotope. Whether a mode shows in infrared absorption or Raman scattering isn't calculated. A light atom's force constants and own wavenumbers are with every other atom held, along its three principal axes, and aren't lines of a spectrum. Its quartiles are those of the wavenumbers among which its kinetic energy along that axis is shared once all atoms move. Inside the host's bands these are rough, since they rest mostly on the perfect crystal's force constants, and are no sharp lines. A small v is a vacancy.", "notes": ["In the search the H simply filled the vacancy's site, so this is substitutional H.", "A smaller cell, of 72 sites, was tried first and given up. A light atom's bond came out 1.3% off the search's."], "structure_in_r²SCAN": {"shape": "One H lies on a 4-fold site of N, with 4 Ga at 2.06 to 2.45 Å.", "point_group": "C3v", "atoms_Å": {"H#1": "0.000 0.000 0.000", "Ga#2": "-1.727 -0.987 0.542", "Ga#3": "1.736 -0.988 0.544", "Ga#4": "0.003 2.023 0.547", "Ga#5": "0.002 0.012 -2.445", "N#6": "0.002 1.868 -2.748", "N#7": "0.004 1.846 2.438", "N#8": "-1.582 -0.903 2.436"}, "largest_force_left_eV/Å": 0.008}, "electrons_in_r²SCAN": {"net_spin_μB": 0, "least_gap_within_one_spin_at_the_k_point_eV": 3.01, "energies_of_other_net_spins_above_it_unrelaxed_with_72_sites_and_one_k_point_eV": {"2 μB": 3.21}}, "top_of_the_host's_phonon_bands_in_r²SCAN": "742 cm⁻¹, from the force constants of a perfect cell of 156 sites. Those lack the long-range field of the longest longitudinal optical waves, which may lie higher, or in a gap. Without that field a gap among the optical bands can also close, and a mode in it then isn't listed.", "local_modes": [{"r²SCAN_wavenumber_cm⁻¹": 776, "degeneracy": 2, "split_in_this_cell_into_cm⁻¹": [778, 773], "lies": "4% above the host's phonon bands, but so near them that the longest longitudinal optical waves, which the cell lacks, may reach it", "shares_of_its_kinetic_energy": {"H#1": 0.47, "N#8": 0.04, "N#7": 0.04}, "isotopes_in_r²SCAN": [{"change": "D in place of H at H#1", "no_value": "It then mixes with other modes, or no longer counts as local."}], "by_method_with_72_sites_and_one_k_point_cm⁻¹": {"r²SCAN": 781, "HSE06": 794, "PBEsol": 747, "RPBE": 772}, "methods'_range_as_%_of_their_mean": 6.1}, {"r²SCAN_wavenumber_cm⁻¹": 767, "degeneracy": 1, "lies": "3% above the host's phonon bands, but so near them that the longest longitudinal optical waves, which the cell lacks, may reach it", "shares_of_its_kinetic_energy": {"H#1": 0.53, "N#6": 0.07, "N#7": 0.02}, "moves_for_a_longest_of_1": {"H#1": "0.05 0.16 0.99", "N#6": "0.00 0.10 0.00", "N#7": "0.00 -0.03 -0.04"}, "changes_of_bonds_with_those_moves": {"H#1–Ga#2": -0.14, "H#1–Ga#3": -0.22, "H#1–Ga#4": -0.41, "H#1–Ga#5": 0.98}, "direction_of_H#1's_move": "9° from the c axis", "isotopes_in_r²SCAN": [{"change": "D in place of H at H#1", "no_value": "It then mixes with other modes, or no longer counts as local."}], "by_method_with_72_sites_and_one_k_point_cm⁻¹": {"r²SCAN": 765, "HSE06": 772, "PBEsol": 728, "RPBE": 741}, "methods'_range_as_%_of_their_mean": 5.9}], "light_atoms_in_r²SCAN": [{"atom": "H#1", "neighbours_Å": {"Ga#2": 2.061, "Ga#3": 2.07, "Ga#4": 2.096, "Ga#5": 2.445}, "principal_axes": [{"axis": "-0.07 -0.09 0.99", "force_constant_eV/Å²": 1.92, "own_wavenumber_cm⁻¹": 719, "quartiles_cm⁻¹": [710, 770, 770]}, {"axis": "0.97 0.24 0.09", "force_constant_eV/Å²": 1.78, "own_wavenumber_cm⁻¹": 693, "quartiles_cm⁻¹": [590, 730, 780]}, {"axis": "-0.25 0.97 0.07", "force_constant_eV/Å²": 1.71, "own_wavenumber_cm⁻¹": 680, "quartiles_cm⁻¹": [510, 710, 770]}], "harmonic_zero_point_energy_saved_by_D_meV": 37}], "bonds_by_method_with_72_sites_and_one_k_point_Å": {"mean from H#1 to Ga#2, Ga#3 and Ga#4": {"r²SCAN": 2.082, "HSE06": 2.1, "PBEsol": 2.094, "RPBE": 2.082}}, "host_crystal": {"primitive_cell_Å": ["3.1839 0.0000 0.0000", "-1.5920 2.7574 0.0000", "0.0000 0.0000 5.1846"], "supercell_matrices": {"156 sites": [[3, -1, 1], [-2, -3, 2], [1, -2, -2]], "72 sites": [[-2, 1, 1], [2, -1, 1], [3, 3, 1]]}}, "run_times": ["r²SCAN relaxation, force constants and local modes, in VASP, in the small cell (72 atoms): 2,997 s on 16 vCPUs (Intel Xeon).", "r²SCAN relaxation, force constants and local modes, in VASP, in the main cell (156 atoms): 24,652 s on 16 vCPUs (AMD EPYC).", "r²SCAN relaxation and displacements, in VASP, in the small cell (72 atoms): 956 s on 16 vCPUs (AMD EPYC).", "HSE06 relaxation and displacements, in VASP, in the small cell (72 atoms): 2,342 s on 32 vCPUs (AMD EPYC).", "PBEsol relaxation and displacements, in VASP, in the small cell (72 atoms): 292 s on 16 vCPUs (AMD EPYC).", "RPBE relaxation and displacements, in VASP, in the small cell (72 atoms): 1,174 s on 16 vCPUs (AMD EPYC).", "r²SCAN single point at another spin, in VASP, in the small cell (72 atoms): 195 s on 16 vCPUs (AMD EPYC)."]}